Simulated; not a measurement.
{"property": "nucleation of a metal on a surface: a small cluster, flat against heaped", "metal": "Ni", "atoms": 5, "substrate": "monolayer MoS₂", "series": ["Ni clusters on monolayer MoS₂, by the number of atoms", "Clusters of 5 atoms on monolayer MoS₂, by the metal", "Clusters of 5 Ni atoms, by the substrate"], "slab": "It's one free-standing layer. Its cell has 48 atoms.", "method": "Plane-wave PAW DFT, with a dipole correction, a 2×2 k-mesh and 0.03 eV of Gaussian smearing, from which the energies are extrapolated to none. r²SCAN+rVV10 (cutoff 510 eV) chose the structures. PBEsol (420 eV) and rev-vdW-DF2 (420 eV) relaxed those again wherever they give a value, with no wider search. Each of these has its own lattice constant. In the DFT code each final energy had a search for lower electronic states with collinear spins, which doesn't try every magnetic order. There is no spin–orbit, zero-point or thermal term, and no vibrations were calculated. The free atom is in each method's lowest state, which needn't be the real atom's.", "search": "The learned potentials PET-MAD-S v1.6.0 and PET-OMat-S v1.0.0 (with D3) and a third one relaxed 470 random, grown and altered starts, and any that split or came within 4.3 Å of its periodic image was dropped. r²SCAN+rVV10 at 450 eV on a 1×1 k-mesh shifted off Γ began to relax 21 of their low structures, and went on with 8, of which 3 had the full settings. A potential also chose some of the relaxations' steps, but every structure here ends on DFT's own forces (at most 0.06 eV/Å, or 0.08 in the other relaxed methods).", "definitions": "A cluster is heaped if an atom sits on top of others, or stands over 1.2 Å above one and clearly further from the slab, so an upright one counts. Any other is called flat, and can be tilted, puckered or even three-dimensional. Either may be a saddle. One under which a bond of the slab has parted counts apart, as reacted. Reactions, alloying and defects weren't searched for. But for their difference, the energies are of the lower of flat and heaped, and a positive binding is a gain.", "known_errors": "This method missed our own marks against measurements. In r²SCAN+rVV10, dimers' binding on metals had a median error of 47% (0.09 eV; always guessing the measured median gives 34%), too strong in 6 of 14, with the right sign in 10 of 11 changes over 0.1 eV. Lone atoms' binding, nearly all on metals, had a median error of 26% (0.53 eV; always guessing the measured median gives 15%), too strong in 21 of 26, with the right sign in 48 of 62 changes over 0.1 eV. Whether the flat cluster of six is the lower gave the observed wetting in 50 of 59 pairs, and wrongly said 'wets' in 9 and 'does not wet' in 0, while guessing that metals alone are wetted gets 50. No nitride, silica or passivated face was among these. A search of twice the effort from another seed, on 25 random pairs of this sort, ended over 0.1 eV lower for 8 of 129 structures and as much higher for 1 (by at most 1.2 eV, or 11% of that one's binding against free atoms). It found 6 forms that the first hadn't, and missed 3. With a denser mesh (and a metal one layer thicker) or a wider sheet, the binding per atom of 12 clusters of four against free atoms moved by at most 0.09 eV (2%). Heaped less flat moved by at most 0.11 eV (10% of its mean size), but for one case whose new search missed the lowest heap, by 2.0 eV.", "doubts": ["Some of these results are doubtful; see the notes after them."], "energies_eV": {"heaped less flat, for the whole cluster (positive if flat is lower)": {"r²SCAN+rVV10": 0.67, "PBEsol": 0.84, "rev-vdW-DF2": 0.56}, "binding per atom, against lone adatoms": {"r²SCAN+rVV10": 0.12, "PBEsol": 0.14, "rev-vdW-DF2": 0.12}, "binding of the last atom, against a lone adatom": {"r²SCAN+rVV10": 0.22, "PBEsol": 0.24, "rev-vdW-DF2": 0.21}, "energy per atom over the bulk metal": {"r²SCAN+rVV10": 1.45, "PBEsol": 1.28, "rev-vdW-DF2": 1.33}, "binding per atom, against free atoms": {"r²SCAN+rVV10": 3.39, "PBEsol": 4.18, "rev-vdW-DF2": 3.54}, "binding against two clusters, of 3 and 2 atoms": {"r²SCAN+rVV10": 0.29, "PBEsol": 0.31, "rev-vdW-DF2": 0.27}}, "agreement_on_the_sign": {"heaped less flat, for the whole cluster (positive if flat is lower)": "all 3 methods agree", "binding per atom, against lone adatoms": "all 3 methods agree"}, "structures_in_r²SCAN+rVV10": {"surface_cell_ang": [[12.69, 0.0], [6.34, 10.99]], "flat": {"shape": "planar", "raised_atoms": 0, "distances_between_neighbours_ang": [2.99, 2.99, 3.02, 3.02, 3.08, 3.09, 3.09], "each_atom's_nearest_in_the_slab_ang": ["S 2.06, S 2.10, S 2.17", "S 2.07, S 2.14, S 2.14", "S 2.08, S 2.08, S 2.16", "S 2.06, S 2.10, S 2.17", "S 2.08, S 2.08, S 2.16"], "heights_over_the_clean_slab's_highest_atom_but_H_ang": [1.01, 1.03, 1.01, 1.01, 1.01], "largest_move_of_a_slab_atom_but_H_ang": 0.09, "bader_charge_e": 1.71, "atoms'_Hirshfeld_moments_muB": [0.0, 0.0, 0.0, 0.0, 0.0], "moment_of_the_cell_muB": 0.0, "highest_filled_and_lowest_empty_level_on_the_mesh_from_the_vacuum_eV": [-5.04, -3.77], "binding_within_the_cluster_lifted_off_and_frozen_eV": 5.34, "binding_of_that_frozen_cluster_to_the_slab_eV": 11.64, "distance_to_its_periodic_image_ang": 6.5, "atoms_from_its_middle_ang": ["Ni 1.54 -1.55 0.00", "Ni 0.00 1.01 0.02", "Ni 3.09 1.04 -0.01", "Ni -1.54 -1.55 0.00", "Ni -3.09 1.04 -0.01"], "nearest_slab_atoms_ang": ["S 0.00 -0.73 -1.10", "S -3.23 -0.78 -0.99", "S 3.23 -0.78 -0.99", "S -1.56 2.08 -0.97", "S 1.56 2.08 -0.97", "S 4.77 2.02 -0.94", "S -4.77 2.02 -0.94", "S 1.59 -3.50 -0.97", "S -1.59 -3.50 -0.97", "Mo 3.18 1.11 -2.60", "Mo -3.18 1.11 -2.60", "Mo 1.61 -1.67 -2.64", "Mo -1.61 -1.67 -2.64", "Mo 0.00 1.13 -2.64"]}, "heaped": {"shape": "three-dimensional", "raised_atoms": 1, "distances_between_neighbours_ang": [2.33, 2.33, 2.34, 2.94, 2.96, 2.97, 3.24], "each_atom's_nearest_in_the_slab_ang": ["S 2.12, S 2.13, S 2.17", "S 2.11, S 2.11, S 2.22", "S 2.11, S 2.11, S 2.21", "S 2.08, S 2.11, S 2.12", "S 3.28"], "heights_over_the_clean_slab's_highest_atom_but_H_ang": [1.08, 1.06, 1.07, 0.99, 2.66], "largest_move_of_a_slab_atom_but_H_ang": 0.14, "bader_charge_e": 1.33, "atoms'_Hirshfeld_moments_muB": [-0.1, -0.1, -0.1, 0.0, 0.8], "moment_of_the_cell_muB": 0.0, "highest_filled_and_lowest_empty_level_on_the_mesh_from_the_vacuum_eV": [-4.35, -4.06], "binding_within_the_cluster_lifted_off_and_frozen_eV": 6.88, "binding_of_that_frozen_cluster_to_the_slab_eV": 9.42, "distance_to_its_periodic_image_ang": 6.5, "atoms_from_its_middle_ang": ["Ni 0.86 0.13 -0.29", "Ni -2.10 0.11 -0.31", "Ni -0.64 -2.43 -0.31", "Ni 2.50 2.92 -0.38", "Ni -0.63 -0.73 1.29"], "nearest_slab_atoms_ang": ["S 2.58 1.04 -1.26", "S 0.90 3.89 -1.35", "S -0.63 1.18 -1.38", "S 1.03 -1.70 -1.37", "S -2.30 -1.70 -1.38", "S 4.16 3.87 -1.30", "S -0.63 -4.41 -1.29", "S -3.82 1.11 -1.30", "Mo 2.54 2.93 -2.94", "Mo -2.23 0.19 -2.95", "Mo -0.63 -2.58 -2.95", "Mo 0.96 0.18 -2.95"]}}, "lone_adatom": {"binding_against_the_free_atom_eV": {"r²SCAN+rVV10": 3.27, "PBEsol": 4.04, "rev-vdW-DF2": 3.42}, "in_r²SCAN+rVV10": {"each_atom's_nearest_in_the_slab_ang": ["S 2.10, S 2.10, S 2.10"], "heights_over_the_clean_slab's_highest_atom_but_H_ang": [0.96], "largest_move_of_a_slab_atom_but_H_ang": 0.08, "bader_charge_e": 0.41, "atoms'_Hirshfeld_moments_muB": [0.0], "moment_of_the_cell_muB": 0.0, "highest_filled_and_lowest_empty_level_on_the_mesh_from_the_vacuum_eV": [-5.65, -3.93]}}, "free_atom's_unpaired_electrons": {"r²SCAN+rVV10": 2.0, "PBEsol": 2.0, "rev-vdW-DF2": 2.0, "HSE06+D3(BJ)": 2.0}, "bulk_metal_cohesive_energy_eV": {"r²SCAN+rVV10": 4.85, "PBEsol": 5.46, "rev-vdW-DF2": 4.88}, "clean_slab_in_r²SCAN+rVV10": {"band_edges_from_the_vacuum_on_a_3x3_mesh_through_Gamma_eV": [-6.16, -4.39]}, "other_runs": "Those of the lone adatom, the clean slab and the other references are in this pair's record of two atoms, and each smaller cluster's in its own.", "notes_on_the_results": {"doubts": ["The program questioned the state or energy of the lone adatom in HSE06+D3(BJ) (dispersion_reference_change), the heaped cluster of 4 in HSE06+D3(BJ) (uncompensated_moments) and the free atom in rev-vdW-DF2 (unfinished_search)."]}, "run_times": ["relaxations with a learned potential, and not DFT, 5 runs (53 atoms): 1 to 19 s each on one shared H100.", "search for a cluster's structures on the learned potential PET-MAD-S v1.6.0 (53 atoms): 180 s on 8 vCPUs (AMD EPYC).", "search for a cluster's structures on the learned potential PET-OMat-S v1.0.0 (53 atoms): 263 s on 8 vCPUs (AMD EPYC).", "r²SCAN+rVV10 points of a first look at a cluster, in the DFT code, 12 runs (53 atoms): 94 to 278 s each on 8 vCPUs (AMD EPYC, Intel Xeon).", "r²SCAN+rVV10 points of a first look at a cluster (first steps chosen on PET-MAD-S v1.6.0, corrected to them), in the DFT code, 5 runs (53 atoms): 90 to 214 s each on 8 vCPUs (AMD EPYC, Intel Xeon).", "r²SCAN+rVV10 points of a first look at a cluster (first steps chosen on PET-OMat-S v1.0.0, corrected to them), in the DFT code, 4 runs (53 atoms): 71 to 314 s each on 8 vCPUs (AMD EPYC, Intel Xeon).", "r²SCAN+rVV10 points that relax a cluster (first steps chosen on PET-MAD-S v1.6.0, corrected to them), in the DFT code, 3 runs (53 atoms): 61 to 343 s each on 8 vCPUs (Intel Xeon).", "r²SCAN+rVV10 points that relax a cluster, in the DFT code, 5 runs (53 atoms): 61 to 857 s each on 8 vCPUs (AMD EPYC, Intel Xeon).", "r²SCAN+rVV10 points that relax a cluster, with the search for lower states (first steps chosen on PET-MAD-S v1.6.0, corrected to them), in the DFT code, 2 runs (53 atoms): 250 to 315 s each on 16 vCPUs (AMD EPYC).", "r²SCAN+rVV10 points that relax a cluster, with the search for lower states, in the DFT code (53 atoms): 327 s on 16 vCPUs (AMD EPYC).", "PBEsol points that relax a cluster, with the search for lower states (first steps chosen on PET-MAD-S v1.6.0, corrected to them), in the DFT code (53 atoms): 54 s on 16 vCPUs (AMD EPYC).", "rev-vdW-DF2 points that relax a cluster, with the search for lower states (first steps chosen on PET-MAD-S v1.6.0, corrected to them), in the DFT code (53 atoms): 164 s on 16 vCPUs (Intel Xeon).", "r²SCAN+rVV10 single points of a cluster lifted off its slab, with the search for lower states, in the DFT code, 2 runs (5 atoms): 474 to 1,002 s each on 8 vCPUs (AMD EPYC).", "PBEsol points that relax a cluster, with the search for lower states, in the DFT code (53 atoms): 158 s on 16 vCPUs (AMD EPYC).", "rev-vdW-DF2 points that relax a cluster, with the search for lower states, in the DFT code (53 atoms): 157 s on 16 vCPUs (AMD EPYC)."]}